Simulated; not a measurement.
{"subject": "Diffusion of Zn along the coincidence interface of Cu(111) with N-terminated TiN(111)", "series": ["Solutes and the host's own atoms diffusing along the coincidence interface of Cu(111) with N-terminated TiN(111), in which the moving element changes", "Diffusion of Zn along interfaces of Cu (fcc), in which the liner or cap changes"], "method": "Plane-wave PAW r²SCAN, at a cutoff of 510 eV, with no spin–orbit coupling, zero-point energy, tunnelling or entropy. The periodic cell has 147 sites and one defect, 8.8 Å from its images. Its size is fixed, as are the atoms at its second interface, 14.0 Å away through the Cu and 8.9 Å on the other side. The perfect crystal's cell has 108 sites, and meshes that are about as dense. A learned potential proposed the defect's forms and the hops between them, some of several atoms at once, from 4.5 Å into the Cu, where heights are negative, to 1.0 Å beyond the interface. The guest wasn't tried on the sites of the TiN or inside that, where it may lie lower. An optimiser of ours then relaxed on r²SCAN's forces the forms that might be lowest, and the forms and saddles of the lowest routes, aiming at 0.03 eV/Å, on 6 k-points and with a Gaussian smearing of 0.25 eV. Those runs had no spin. Hops in which atoms pass from site to site in a ring round the cell were left out. Each relaxed hop was traced from end to end, in steps that move no atom by more than about 1 Å, so a short one may have no points but its ends and its top. No frequencies were calculated. Each energy is a single point on 36 k-points, with a search for lower electronic states, extrapolated from a smearing of 0.15 eV. There the program solves a few k-points and interpolates to the rest, and the search's trials take a coarser mesh. The other methods are such single points on r²SCAN's deciding structures, on 36 k-points, scaled to their own volume of Cu: PBEsol (480 eV, lengths × 0.9964) and RPBE (480 eV, lengths × 1.0269). Lengths, charges and moments are r²SCAN's. A route is a chain of hops that carries Zn on without end, at least partly along the named direction, and its migration barrier is its highest point over that defect's lowest form. A guest and its vacancy or extra atom travel together, within about half the cell's width, so routes on which they part are left out. Each activation energy counts from the lowest state in its own cell, so where the interface binds the mover it can have a higher one than the crystal and still carry more. An activation energy adds the cost of forming that defect from the lowest state of Zn in the same cell, with the host's atoms taken from or given to the perfect crystal.", "known_errors": "In random cases without a gap, a second search, twice as hard and on another potential, changed the easiest direction's value by 0.03 eV on average (2% of the mean value), and by over 0.1 eV in 4 of 32, and the other direction's by 0.02 eV on average (1% of the mean value), and by over 0.1 eV in 3 of 32. In tests, mostly of metals' grain boundaries, a new search in a cell of about twice the area changed the easiest direction's value by 0.15 eV on average (8% of the mean value), and by over 0.1 eV in 7 of 12, and the other direction's by 0.13 eV on average (6% of the mean value), and by over 0.1 eV in 3 of 11. One ordered boundary or interface at 0 K isn't a real one, which is more disordered and has many routes.", "lab_check": "This sort missed its lab check, of activation energies along wires' interfaces. Differences between liners or caps were off by 0.39 eV, or 128% of their measured size. Real liners and caps are often amorphous, and ours are crystals.", "clean_interface": {"method": "r²SCAN", "surface_cells_of_wire_and_partner": [4, 3], "angle_between_their_shortest_lattice_vectors_deg": 30.0, "wire_strain_percent": 0, "partner_principal_strains_percent": [-2.4, -2.4], "wire_thickness_A": 14.0, "partner_thickness_A": 8.9, "wire_atoms_in_a_full_layer": 12, "wire_atoms_added_at_the_interface": 0, "wires_outer_layers": [{"atoms": 12, "spacing_from_the_partners_first_layer_A": 1.69}], "pairs_across_the_interface": {"Cu-N": {"shortest_A": 1.9, "within_2.44_A": {"pairs_per_nm2": 31.6, "mean_A": 2.13}}, "Cu-Ti": {"shortest_A": 2.81, "within_3.5_A": {"pairs_per_nm2": 27.1, "mean_A": 3.06}}}, "work_of_separation_J_m2": 2.07, "work_of_parting_one_layer_within_the_wire_J_m2": 3.47, "found_by": "learned potentials' searches over translations and the number of the wire's atoms, with the lowest forms relaxed in r²SCAN. The orientation and termination were chosen, and the interface was kept sharp."}, "in_the_perfect_crystal": [{"defect": "Zn on a site", "searched": {"PET-MAD": {"starts": 5, "forms": 1}, "r²SCAN": {"forms": 1}}, "forms": [{"form": "A", "Zn": {"neighbours_A": {"Cu": [2.54, 2.54, 2.54, 2.54, 2.54, 2.54, 2.54, 2.54, 2.54, 2.55, 2.55, 2.55]}, "next_atom_beyond_those_A": 3.58, "Voronoi_volume_A3": 11.6, "from_the_nearest_Cu_site_A": 0.0, "Bader_charge_e": 0.24}, "over_the_lowest_form_eV": {"r²SCAN": 0.0}}], "lowest_form_over_the_lowest_state_of_Zn_here_eV": {"r²SCAN": 0.0, "PBEsol": 0.0, "RPBE": 0.0}}, {"defect": "Zn in place of Cu, with one Cu vacancy", "searched": {"PET-MAD": {"starts": 20, "forms": 8, "paths": 21}, "r²SCAN": {"forms": 8, "paths": 2, "further_tops_looked_at": 9}}, "forms": [{"form": "A", "Zn": {"neighbours_A": {"Cu": [2.5, 2.51, 2.51, 2.51, 2.53, 2.53, 2.56, 2.56, 2.57, 2.57, 2.6]}, "next_atom_beyond_those_A": 3.5, "Voronoi_volume_A3": 12.6, "from_the_nearest_Cu_site_A": 0.07, "Bader_charge_e": 0.24}, "emptiest_Cu_site_before_it_was_emptied": {"neighbours_A": {"Cu": [2.53, 2.53, 2.53, 2.53, 2.53, 2.53, 2.53, 2.53, 2.53, 2.53, 2.53, 2.53]}, "next_atom_beyond_those_A": 3.58, "Voronoi_volume_A3": 11.4}, "nearest_atom_to_that_site_now_A": 2.46, "Zn_to_that_A": 2.46, "over_the_lowest_form_eV": {"r²SCAN": 0.0}}, {"form": "B", "Zn": {"neighbours_A": {"Cu": [2.54, 2.54, 2.54, 2.54, 2.54, 2.54, 2.55, 2.55, 2.55, 2.55, 2.55, 2.55]}, "next_atom_beyond_those_A": 3.58, "Voronoi_volume_A3": 11.7, "from_the_nearest_Cu_site_A": 0.0, "Bader_charge_e": 0.24}, "emptiest_Cu_site_before_it_was_emptied": {"neighbours_A": {"Cu": [2.53, 2.53, 2.53, 2.53, 2.53, 2.53, 2.53, 2.53, 2.53, 2.53, 2.53, 2.53]}, "next_atom_beyond_those_A": 3.58, "Voronoi_volume_A3": 11.4}, "nearest_atom_to_that_site_now_A": 2.49, "Zn_to_that_A": 7.58, "over_the_lowest_form_eV": {"r²SCAN": 0.06}}, {"form": "C", "Zn": {"neighbours_A": {"Cu": [2.53, 2.54, 2.54, 2.54, 2.54, 2.54, 2.55, 2.55, 2.55, 2.55, 2.55, 2.55]}, "next_atom_beyond_those_A": 3.57, "Voronoi_volume_A3": 11.7, "from_the_nearest_Cu_site_A": 0.01, "Bader_charge_e": 0.24}, "emptiest_Cu_site_before_it_was_emptied": {"neighbours_A": {"Cu": [2.53, 2.53, 2.53, 2.53, 2.53, 2.53, 2.53, 2.53, 2.53, 2.53, 2.53, 2.53]}, "next_atom_beyond_those_A": 3.58, "Voronoi_volume_A3": 11.4}, "nearest_atom_to_that_site_now_A": 2.49, "Zn_to_that_A": 4.37, "over_the_lowest_form_eV": {"r²SCAN": 0.07}}], "lowest_form_over_the_lowest_state_of_Zn_here_eV": {"r²SCAN": 1.09, "PBEsol": 1.19, "RPBE": 0.95}, "main_hops": [{"hop": 1, "between_forms": ["A", "A"], "atoms_that_move_A": [["Zn", 2.39]], "Zn_at_the_top": {"neighbours_A": {"Cu": [2.34, 2.35, 2.35, 2.35, 2.73, 2.73, 2.74, 2.74]}, "next_atom_beyond_those_A": 3.32, "Voronoi_volume_A3": 14.5, "Bader_charge_e": 0.32}, "top_over_its_two_ends_eV": {"r²SCAN": [0.59, 0.59]}, "top_over_the_lowest_form_eV": {"r²SCAN": 0.59}}, {"hop": 2, "between_forms": ["A", "C"], "atoms_that_move_A": [["Cu", 2.46]], "Cu_at_the_top": {"neighbours_A": {"Cu": [2.33, 2.34, 2.34, 2.34, 2.72, 2.72, 2.72, 2.72]}, "next_atom_beyond_those_A": 3.27, "Voronoi_volume_A3": 14.4, "Bader_charge_e": 0.08}, "top_over_its_two_ends_eV": {"r²SCAN": [0.81, 0.74]}, "top_over_the_lowest_form_eV": {"r²SCAN": 0.81}}], "lowest_route_in_any_direction": {"hops_in_a_repeat": 7, "repeat_A": 2.53, "highest_hop": 2, "migration_barrier_eV": {"r²SCAN": 0.81, "PBEsol": 0.83, "RPBE": 0.7}}}, {"defect": "Zn as an interstitial, or on a site beside an interstitial Cu atom", "not_calculated": "The learned potential put this defect's forms, and any routes that it found, over 1 eV above another's."}], "at_the_interface": [{"defect": "Zn on a site", "searched": {"PET-MAD": {"starts": 20, "forms": 4}, "r²SCAN": {"forms": 4}}, "forms": [{"form": "A", "Zn": {"height_A": -2.9, "neighbours_A": {"Cu": [2.46, 2.52, 2.52, 2.53, 2.54, 2.54, 2.55, 2.55, 2.56, 2.56, 2.56, 2.58]}, "next_atom_beyond_those_A": 3.56, "Voronoi_volume_A3": 11.6, "from_the_nearest_Cu_site_A": 0.01, "Bader_charge_e": 0.26}, "over_the_lowest_form_eV": {"r²SCAN": 0.0}}, {"form": "B", "Zn": {"height_A": -0.97, "neighbours_A": {"N": [1.93], "Cu": [2.44, 2.44, 2.44, 2.52, 2.52, 2.52, 2.57, 2.57, 2.58]}, "next_atom_beyond_those_A": 3.34, "Voronoi_volume_A3": 10.8, "from_the_nearest_Cu_site_A": 0.02, "Bader_charge_e": 0.45}, "over_the_lowest_form_eV": {"r²SCAN": 0.07}}], "lowest_form_over_the_lowest_state_of_Zn_here_eV": {"r²SCAN": 0.0, "PBEsol": 0.0, "RPBE": 0.0}}, {"defect": "Zn in place of Cu, with one Cu vacancy", "searched": {"PET-MAD": {"starts": 96, "forms": 64, "paths": 84}, "r²SCAN": {"forms": 11, "paths": 11, "further_tops_looked_at": 1}}, "forms": [{"form": "A", "Zn": {"height_A": -0.8, "neighbours_A": {"N": [2.08, 2.26], "Cu": [2.48, 2.49, 2.52, 2.54, 2.57, 2.6, 2.6, 2.67]}, "next_atom_beyond_those_A": 2.89, "Voronoi_volume_A3": 11.8, "from_the_nearest_Cu_site_A": 0.15, "Bader_charge_e": 0.63}, "emptiest_Cu_site_before_it_was_emptied": {"height_A": -0.81, "neighbours_A": {"N": [2.17, 2.18]}, "next_atom_beyond_those_A": 2.51, "Voronoi_volume_A3": 10.9}, "nearest_atom_to_that_site_now_A": 2.19, "Zn_to_that_A": 2.38, "over_the_lowest_form_eV": {"r²SCAN": 0.0}}, {"form": "B", "Zn": {"height_A": -0.81, "neighbours_A": {"N": [2.12, 2.21]}, "next_atom_beyond_those_A": 2.46, "Voronoi_volume_A3": 11.7, "from_the_nearest_Cu_site_A": 0.1, "Bader_charge_e": 0.62}, "emptiest_Cu_site_before_it_was_emptied": {"height_A": -0.81, "neighbours_A": {"N": [2.17, 2.18]}, "next_atom_beyond_those_A": 2.51, "Voronoi_volume_A3": 10.9}, "nearest_atom_to_that_site_now_A": 2.2, "Zn_to_that_A": 2.43, "over_the_lowest_form_eV": {"r²SCAN": 0.01}}, {"form": "C", "Zn": {"height_A": -0.8, "neighbours_A": {"N": [2.1, 2.23]}, "next_atom_beyond_those_A": 2.48, "Voronoi_volume_A3": 11.8, "from_the_nearest_Cu_site_A": 0.13, "Bader_charge_e": 0.63}, "emptiest_Cu_site_before_it_was_emptied": {"height_A": -0.81, "neighbours_A": {"N": [2.17, 2.18]}, "next_atom_beyond_those_A": 2.51, "Voronoi_volume_A3": 10.9}, "nearest_atom_to_that_site_now_A": 2.19, "Zn_to_that_A": 2.4, "over_the_lowest_form_eV": {"r²SCAN": 0.01}}, {"form": "D", "Zn": {"height_A": -0.82, "neighbours_A": {"N": [2.11, 2.25], "Cu": [2.47, 2.48, 2.51, 2.54, 2.56, 2.62, 2.62, 2.64]}, "next_atom_beyond_those_A": 2.83, "Voronoi_volume_A3": 11.8, "from_the_nearest_Cu_site_A": 0.12, "Bader_charge_e": 0.62}, "emptiest_Cu_site_before_it_was_emptied": {"height_A": -0.81, "neighbours_A": {"N": [2.17, 2.18]}, "next_atom_beyond_those_A": 2.51, "Voronoi_volume_A3": 10.9}, "nearest_atom_to_that_site_now_A": 2.19, "Zn_to_that_A": 2.42, "over_the_lowest_form_eV": {"r²SCAN": 0.01}}, {"form": "E", "Zn": {"height_A": -2.86, "neighbours_A": {"Cu": [2.44, 2.5, 2.51, 2.51, 2.53, 2.55, 2.55, 2.55, 2.56, 2.58, 2.58]}, "next_atom_beyond_those_A": 3.5, "Voronoi_volume_A3": 12.4, "from_the_nearest_Cu_site_A": 0.05, "Bader_charge_e": 0.25}, "emptiest_Cu_site_before_it_was_emptied": {"height_A": -0.81, "neighbours_A": {"N": [2.17, 2.18]}, "next_atom_beyond_those_A": 2.51, "Voronoi_volume_A3": 10.9}, "nearest_atom_to_that_site_now_A": 2.19, "Zn_to_that_A": 2.52, "over_the_lowest_form_eV": {"r²SCAN": 0.03}}, {"form": "F", "Zn": {"height_A": -0.8, "neighbours_A": {"N": [2.16, 2.18]}, "next_atom_beyond_those_A": 2.52, "Voronoi_volume_A3": 11.2, "from_the_nearest_Cu_site_A": 0.07, "Bader_charge_e": 0.62}, "emptiest_Cu_site_before_it_was_emptied": {"height_A": -0.81, "neighbours_A": {"N": [2.17, 2.18]}, "next_atom_beyond_those_A": 2.51, "Voronoi_volume_A3": 10.9}, "nearest_atom_to_that_site_now_A": 2.19, "Zn_to_that_A": 5.02, "over_the_lowest_form_eV": {"r²SCAN": 0.07}}], "lowest_form_over_the_lowest_state_of_Zn_here_eV": {"r²SCAN": 0.18, "PBEsol": 0.34, "RPBE": 0.09}, "main_hops": [{"hop": 1, "between_forms": ["B", "C"], "atoms_that_move_A": [["Zn", 2.31]], "Zn_at_the_top": {"height_A": -0.93, "neighbours_A": {"N": [1.93], "Cu": [2.31, 2.32, 2.4, 2.64]}, "next_atom_beyond_those_A": 2.65, "Voronoi_volume_A3": 13.7, "Bader_charge_e": 0.6}, "top_over_its_two_ends_eV": {"r²SCAN": [0.37, 0.37]}, "top_over_the_lowest_form_eV": {"r²SCAN": 0.38}}, {"hop": 2, "between_forms": ["D", "one that isn't listed"], "atoms_that_move_A": [["Cu", 2.38]], "Cu_at_the_top": {"height_A": -0.91, "neighbours_A": {"N": [1.9]}, "next_atom_beyond_those_A": 2.3, "Voronoi_volume_A3": 13.5, "Bader_charge_e": 0.31}, "top_over_the_lowest_form_eV": {"r²SCAN": 0.49}}, {"hop": 3, "between_forms": ["one that isn't listed", "one that isn't listed"], "atoms_that_move_A": [["Cu", 2.4]], "Cu_at_the_top": {"height_A": -0.97, "neighbours_A": {"N": [1.89]}, "next_atom_beyond_those_A": 2.3, "Voronoi_volume_A3": 13.5, "Bader_charge_e": 0.31}, "top_over_the_lowest_form_eV": {"r²SCAN": 0.49}}, {"hop": 4, "between_forms": ["F", "one that isn't listed"], "atoms_that_move_A": [["Cu", 2.42]], "Cu_at_the_top": {"height_A": -0.97, "neighbours_A": {"N": [1.89]}, "next_atom_beyond_those_A": 2.3, "Voronoi_volume_A3": 13.5, "Bader_charge_e": 0.3}, "top_over_the_lowest_form_eV": {"r²SCAN": 0.5}}, {"hop": 5, "between_forms": ["D", "A"], "atoms_that_move_A": [["Cu", 2.47]], "Cu_at_the_top": {"height_A": -0.95, "neighbours_A": {"N": [1.9]}, "next_atom_beyond_those_A": 2.3, "Voronoi_volume_A3": 13.6, "Bader_charge_e": 0.29}, "top_over_its_two_ends_eV": {"r²SCAN": [0.52, 0.53]}, "top_over_the_lowest_form_eV": {"r²SCAN": 0.53}}], "lowest_route_along_[-101]": {"hops_in_a_repeat": 14, "repeat_A": {"[-101]": 2.53, "[1-21]": 4.38}, "highest_hop": 5, "migration_barrier_eV": {"r²SCAN": 0.53, "PBEsol": 0.64, "RPBE": 0.34}}, "lowest_route_along_[1-21]": {"hops_in_a_repeat": 14, "repeat_A": {"[-101]": 2.53, "[1-21]": 4.38}, "highest_hop": 5, "migration_barrier_eV": {"r²SCAN": 0.53, "PBEsol": 0.64, "RPBE": 0.34}}}, {"defect": "Zn as an interstitial, or on a site beside an interstitial Cu atom", "not_calculated": "The learned potential put this defect's forms, and any routes that it found, over 1 eV above another's."}], "result": {"in the perfect crystal": {"carried_in_r²SCAN_by": "Zn in place of Cu, with one Cu vacancy", "activation_energy_eV": {"r²SCAN": 1.91, "PBEsol": 2.01, "RPBE": 1.64}}, "along [-101]": {"carried_in_r²SCAN_by": "Zn in place of Cu, with one Cu vacancy", "activation_energy_eV": {"r²SCAN": 0.71, "PBEsol": 0.98, "RPBE": 0.42}}, "along [1-21]": {"carried_in_r²SCAN_by": "Zn in place of Cu, with one Cu vacancy", "activation_energy_eV": {"r²SCAN": 0.71, "PBEsol": 0.98, "RPBE": 0.42}}, "segregation_energy_eV_negative_if_bound": {"r²SCAN": 0.0, "PBEsol": -0.01, "RPBE": -0.02}, "easiest_top_over_the_lowest_state_in_the_perfect_crystal_eV": {"r²SCAN": 0.71, "PBEsol": 0.96, "RPBE": 0.4}, "easiest_direction_less_the_perfect_crystal_eV": {"r²SCAN": -1.19, "PBEsol": -1.03, "RPBE": -1.22}, "agreement": "The methods agree on the sign. In r²SCAN, PBEsol and RPBE the activation energy is lower along the interface. They span 0.19 eV, or 16% of the largest.", "with_the_segregation_energy_counted": {"about": "That difference plus the segregation energy is the change in the activation energy of the flux of Zn, while it's dilute and in equilibrium with the perfect crystal. A strongly bound one soon fills its sites, and then gains less.", "easiest_direction_less_the_perfect_crystal_eV": {"r²SCAN": -1.19, "PBEsol": -1.05, "RPBE": -1.24}, "agreement": "The methods agree on the sign. In r²SCAN, PBEsol and RPBE that flux has a lower activation energy along the interface. They span 0.19 eV, or 15% of the largest."}, "log10_rates": {"about": "The common logarithm of (kT/h) exp(−E/kT), per second, with that activation energy as E. The prefactor is assumed, and entropies and correlation are left out, so it may be off by a few powers of ten.", "at_100_C": {"easiest direction": {"r²SCAN": 3.3, "PBEsol": -0.3, "RPBE": 7.2, "spread": 7.5}, "perfect crystal": {"r²SCAN": -12.9, "PBEsol": -14.3, "RPBE": -9.3, "spread": 5.0}}, "at_400_C": {"easiest direction": {"r²SCAN": 7.8, "PBEsol": 5.8, "RPBE": 10.0, "spread": 4.2}, "perfect crystal": {"r²SCAN": -1.2, "PBEsol": -1.9, "RPBE": 0.9, "spread": 2.8}}}}, "structures": {"of": "Zn in place of Cu, with one Cu vacancy, at the interface, relaxed in r²SCAN", "cell_A": [[7.5849, 4.3791, 0.0], [-7.5849, 4.3791, 0.0], [0.0, 0.0, 22.9093]], "interface_at_z_A": 11.45, "symbols": "Ti Ti Ti N N N Ti Ti Ti N N N Ti Ti Ti N N N Cu Cu Cu Cu Cu Cu Cu Cu Cu Cu Cu Cu N N N Ti Ti Ti N N N Ti Ti Ti N N N N N N Ti Ti Ti N N N Ti Ti Ti N N N N N N Ti Ti Ti N N N Ti Ti Ti N N N Cu Cu Cu Cu Cu Cu Cu Cu Cu Cu Cu Cu Cu Cu Cu Cu Cu Cu Cu Cu Cu Cu Cu Cu Cu Cu Cu Cu Cu Cu Cu Cu Cu Cu Cu Cu Cu Cu Cu Cu Cu Cu Cu Cu Cu Cu Cu Cu Cu Cu Cu Cu Cu Cu Cu Cu Cu Cu Cu Cu Cu Cu Cu Cu Cu Cu Cu Cu Cu Cu Zn", "lowest_form_A": [[1.69, 2.92, 18.44], [1.68, 0.01, 18.44], [4.21, 1.46, 18.44], [-0.0, 2.92, 19.38], [5.05, 0.01, 19.52], [2.52, 1.47, 19.52], [-0.84, 7.3, 18.44], [-0.85, 4.39, 18.44], [1.68, 5.84, 18.44], [-2.53, 7.3, 19.38], [2.52, 4.38, 19.52], [-0.0, 5.84, 19.52], [4.22, 7.3, 18.44], [4.21, 4.39, 18.44], [6.73, 5.84, 18.44], [2.52, 7.3, 19.38], [7.58, 4.38, 19.52], [5.05, 5.84, 19.52], [-0.0, 2.92, 21.28], [1.27, 0.71, 21.13], [3.8, 0.76, 21.13], [2.5, 2.93, 21.13], [-2.53, 7.3, 21.28], [-1.26, 5.09, 21.13], [1.27, 5.14, 21.13], [-0.03, 7.31, 21.13], [2.52, 7.3, 21.28], [3.8, 5.09, 21.13], [6.33, 5.14, 21.13], [5.03, 7.31, 21.13], [0.0, 2.92, 12.37], [5.05, -0.0, 12.26], [2.53, 1.47, 12.27], [3.37, 0.0, 13.35], [0.85, 1.46, 13.35], [3.38, 2.92, 13.4], [1.68, 0.0, 14.66], [4.21, 1.46, 14.67], [1.68, 2.93, 14.66], [2.52, 1.46, 15.9], [0.0, 2.93, 15.88], [5.05, 0.01, 15.89], [0.84, 1.46, 17.12], [3.36, 2.93, 17.12], [3.37, 0.0, 17.12], [-2.54, 7.3, 12.4], [2.56, 4.37, 12.26], [-0.03, 5.86, 12.26], [0.85, 4.41, 13.25], [-1.69, 5.84, 13.34], [0.83, 7.3, 13.32], [-0.84, 4.39, 14.65], [1.68, 5.84, 14.65], [-0.84, 7.31, 14.66], [-0.0, 5.84, 15.88], [-2.53, 7.3, 15.9], [2.52, 4.38, 15.88], [-1.68, 5.84, 17.12], [0.84, 7.3, 17.11], [0.84, 4.39, 17.11], [2.52, 7.3, 12.38], [7.58, 4.39, 12.25], [5.06, 5.85, 12.26], [5.9, 4.39, 13.33], [3.37, 5.83, 13.32], [5.89, 7.3, 13.35], [4.21, 4.39, 14.67], [6.74, 5.84, 14.66], [4.21, 7.3, 14.66], [5.05, 5.84, 15.89], [2.53, 7.31, 15.88], [7.58, 4.39, 15.89], [3.37, 5.84, 17.11], [5.9, 7.3, 17.11], [5.9, 4.39, 17.12], [1.26, 2.18, 0.32], [2.53, 0.02, 0.32], [5.05, 0.0, 0.27], [3.78, 2.19, 0.32], [2.52, 1.47, 2.38], [1.26, 3.66, 2.37], [-1.27, 3.66, 2.37], [-0.01, 1.46, 2.37], [1.26, 0.74, 4.43], [-0.0, 2.93, 4.44], [2.53, 2.93, 4.44], [3.79, 0.74, 4.44], [2.52, 0.02, 6.51], [1.27, 2.19, 6.5], [3.79, 2.2, 6.52], [5.05, 0.01, 6.49], [1.26, 3.67, 8.53], [2.53, 1.48, 8.62], [-0.01, 1.46, 8.56], [-1.28, 3.68, 8.56], [3.79, 0.73, 10.68], [1.25, 0.75, 10.66], [-0.01, 2.94, 10.48], [-1.26, 6.56, 0.32], [0.0, 4.4, 0.32], [2.52, 4.38, 0.27], [1.25, 6.57, 0.32], [-0.01, 5.84, 2.39], [-1.26, 8.03, 2.37], [-3.8, 8.04, 2.37], [-2.54, 5.84, 2.37], [-1.27, 5.12, 4.44], [-2.53, 7.31, 4.44], [-0.0, 7.3, 4.44], [1.26, 5.12, 4.44], [-0.01, 4.39, 6.5], [-1.27, 6.58, 6.5], [1.26, 6.57, 6.51], [2.53, 4.39, 6.5], [-1.24, 8.03, 8.57], [0.01, 5.84, 8.61], [-2.52, 5.83, 8.58], [-3.8, 8.06, 8.57], [0.05, 7.24, 10.66], [-1.2, 5.14, 10.68], [-2.52, 7.3, 10.51], [3.79, 6.56, 0.32], [5.06, 4.39, 0.32], [7.58, 4.38, 0.27], [6.3, 6.57, 0.32], [5.05, 5.84, 2.39], [3.79, 8.04, 2.37], [1.26, 8.04, 2.37], [2.52, 5.84, 2.38], [3.79, 5.12, 4.44], [2.52, 7.3, 4.44], [5.05, 7.31, 4.44], [6.32, 5.12, 4.44], [5.06, 4.39, 6.51], [3.8, 6.58, 6.51], [6.31, 6.58, 6.51], [7.58, 4.39, 6.49], [3.79, 8.04, 8.57], [5.05, 5.85, 8.62], [2.52, 5.84, 8.56], [1.25, 8.04, 8.57], [5.08, 7.32, 10.66], [6.31, 5.08, 10.66], [3.76, 5.16, 10.67], [2.53, 7.3, 10.5], [2.47, 3.05, 10.65]], "top_of_the_easiest_route_A": [[1.69, 2.92, 18.44], [1.68, 0.01, 18.44], [4.21, 1.46, 18.44], [-0.0, 2.92, 19.38], [5.05, 0.01, 19.52], [2.52, 1.47, 19.52], [-0.84, 7.3, 18.44], [-0.85, 4.39, 18.44], [1.68, 5.84, 18.44], [-2.53, 7.3, 19.38], [2.52, 4.38, 19.52], [-0.0, 5.84, 19.52], [4.22, 7.3, 18.44], [4.21, 4.39, 18.44], [6.73, 5.84, 18.44], [2.52, 7.3, 19.38], [7.58, 4.38, 19.52], [5.05, 5.84, 19.52], [-0.0, 2.92, 21.28], [1.27, 0.71, 21.13], [3.8, 0.76, 21.13], [2.5, 2.93, 21.13], [-2.53, 7.3, 21.28], [-1.26, 5.09, 21.13], [1.27, 5.14, 21.13], [-0.03, 7.31, 21.13], [2.52, 7.3, 21.28], [3.8, 5.09, 21.13], [6.33, 5.14, 21.13], [5.03, 7.31, 21.13], [0.01, 2.94, 12.38], [5.04, 0.01, 12.27], [2.54, 1.47, 12.31], [3.37, 0.01, 13.36], [0.84, 1.47, 13.34], [3.37, 2.94, 13.4], [1.68, 0.01, 14.66], [4.21, 1.47, 14.67], [1.68, 2.93, 14.67], [2.52, 1.46, 15.9], [0.0, 2.93, 15.89], [5.05, 0.01, 15.89], [0.84, 1.47, 17.12], [3.36, 2.93, 17.12], [3.37, 0.01, 17.12], [-2.55, 7.32, 12.39], [2.53, 4.36, 12.32], [-0.02, 5.86, 12.28], [0.83, 4.41, 13.31], [-1.7, 5.86, 13.34], [0.83, 7.3, 13.32], [-0.85, 4.4, 14.66], [1.68, 5.85, 14.65], [-0.85, 7.31, 14.66], [-0.01, 5.85, 15.89], [-2.53, 7.3, 15.9], [2.52, 4.4, 15.89], [-1.69, 5.85, 17.12], [0.84, 7.31, 17.11], [0.84, 4.39, 17.12], [2.52, 7.32, 12.36], [7.58, 4.39, 12.26], [5.09, 5.86, 12.27], [5.89, 4.4, 13.33], [3.38, 5.85, 13.25], [5.89, 7.32, 13.35], [4.21, 4.4, 14.66], [6.74, 5.85, 14.67], [4.21, 7.3, 14.65], [5.05, 5.85, 15.88], [2.53, 7.31, 15.88], [7.59, 4.39, 15.89], [3.37, 5.85, 17.12], [5.89, 7.31, 17.12], [5.9, 4.39, 17.12], [1.27, 2.17, 0.31], [2.53, 0.0, 0.31], [5.06, -0.01, 0.27], [3.78, 2.18, 0.31], [2.53, 1.44, 2.38], [1.27, 3.63, 2.37], [-1.26, 3.64, 2.36], [-0.0, 1.44, 2.37], [1.26, 0.7, 4.43], [0.01, 2.89, 4.44], [2.53, 2.88, 4.43], [3.8, 0.7, 4.43], [2.53, -0.05, 6.47], [1.27, 2.14, 6.51], [3.8, 2.14, 6.51], [5.07, -0.04, 6.48], [1.31, 3.61, 8.58], [2.54, 1.33, 8.57], [-0.02, 1.4, 8.56], [-1.27, 3.6, 8.58], [3.9, 0.55, 10.62], [1.16, 0.58, 10.63], [0.02, 2.85, 10.5], [-1.26, 6.55, 0.31], [0.01, 4.38, 0.32], [2.52, 4.37, 0.27], [1.25, 6.56, 0.31], [0.0, 5.82, 2.38], [-1.26, 8.01, 2.36], [-3.8, 8.01, 2.37], [-2.53, 5.82, 2.37], [-1.25, 5.08, 4.43], [-2.53, 7.27, 4.44], [-0.0, 7.27, 4.42], [1.27, 5.07, 4.42], [0.01, 4.33, 6.52], [-1.25, 6.53, 6.5], [1.25, 6.53, 6.44], [2.54, 4.32, 6.47], [-1.24, 7.96, 8.57], [0.03, 5.75, 8.6], [-2.5, 5.77, 8.56], [-3.81, 7.99, 8.59], [0.06, 7.11, 10.64], [2.54, 4.9, 10.5], [-1.18, 5.02, 10.7], [-2.52, 7.21, 10.51], [3.8, 6.55, 0.31], [5.06, 4.38, 0.31], [7.58, 4.37, 0.27], [6.3, 6.56, 0.32], [5.06, 5.82, 2.38], [3.8, 8.01, 2.36], [1.26, 8.01, 2.36], [2.53, 5.81, 2.36], [3.8, 5.07, 4.42], [2.53, 7.27, 4.4], [5.07, 7.27, 4.41], [6.32, 5.08, 4.43], [5.06, 4.33, 6.51], [3.82, 6.53, 6.44], [6.32, 6.53, 6.5], [7.58, 4.34, 6.48], [3.84, 7.95, 8.52], [5.04, 5.76, 8.6], [2.54, 5.84, 8.39], [1.24, 7.96, 8.52], [5.06, 7.11, 10.66], [6.25, 4.99, 10.66], [2.54, 7.27, 10.46], [2.55, 2.6, 10.63]]}, "run_times": ["search for forms and paths on the learned potential PET-MAD, 12 runs (107 to 147 atoms): 2 to 2,328 s each on 8 vCPUs (AMD EPYC, Intel Xeon).", "search for forms and paths on the learned potential PET-MAD, 2 runs (146 to 148 atoms): 467 to 6,178 s each on 16 vCPUs (Intel Xeon).", "force constants on the learned potential PET-MAD, from which DFT's optimiser starts, 9 runs (146 to 147 atoms): 74 to 174 s each on 8 vCPUs (AMD EPYC, Intel Xeon).", "r²SCAN relaxations of forms, paths and saddles in the DFT code, 10 runs (146 to 147 atoms): 31 to 106 s each on one H100.", "r²SCAN single point, with a search for lower electronic states, in the DFT code, 3 runs (108 to 147 atoms): 789 to 1,418 s each on 16 vCPUs (AMD EPYC 9755, Intel Xeon 6975P-C).", "PBEsol stresses of the perfect crystal, for its lattice, in the DFT code (1 atoms): 4 s on 16 vCPUs (AMD EPYC).", "PBEsol single point, with a search for lower electronic states, in the DFT code, 11 runs (107 to 147 atoms): 22 to 35 s each on one H100.", "RPBE stresses of the perfect crystal, for its lattice, in the DFT code (1 atoms): 5 s on 16 vCPUs (AMD EPYC).", "RPBE single point, with a search for lower electronic states, in the DFT code, 11 runs (107 to 147 atoms): 24 to 49 s each on one H100.", "r²SCAN single point, with a search for lower electronic states, in the DFT code, 18 runs (107 to 147 atoms): 36 to 59 s each on one H100.", "r²SCAN relaxations of forms, paths and saddles in the DFT code, 11 runs (107 to 108 atoms): 97 to 584 s each on 8 vCPUs (AMD EPYC, AMD EPYC 9755)."]}